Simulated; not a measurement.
{"formula": "Y2MnN3", "space_group": "Immm", "property": "Bader charges", "method": {"name": "r²SCAN, with Bader's analysis of the density", "program": "our DFT code", "known_error": "In our tests on over 100 crystals, our DFT code's and VASP's mean charges of an element differed by 0.01 e in the median, and by about 0.3 e at most, in perchlorates, where our DFT code's match a calculation with all the electrons."}, "notes": ["Sites are numbered by element in the order of the structure's list, and are given only where an element's atoms differ by 0.05 e or more.", "A Bader charge is not an oxidation state: in a salt it's usually smaller, and in an alloy it also counts how the atoms share the space.", "Our own script averages the atoms' charges, and gives any maximum of the density on a bond between two like atoms of a non-metal or metalloid to those atoms.", "The remaining notes are on the crystal's structure and ground state.", "r²SCAN can choose the wrong magnetic order, or give one to a crystal that really has none."], "caution": "The crystal's structure or ground state is in some doubt; see the notes after the results.", "values": {"mean_charges_e": {"Y": 1.99, "Mn": 1.25, "N": -1.74}, "charges_of_unlike_sites_e": {"N1": -1.65, "N2": -1.79}, "mean_basin_volumes_Å3": {"Y": 12.6, "Mn": 10.7, "N": 13.7}}, "structure": {"cell": {"a": 3.322, "b": 3.743, "c": 12.404}, "sites": [["Y", "4i", 0, 0, 0.3484], ["Mn", "2a", 0, 0, 0], ["N", "2d", 0.5, 0, 0.5], ["N", "4i", 0, 0, 0.1618]], "relaxed_in": "r²SCAN", "starting_structure": "a guess, made by putting other elements into another crystal's structure, and relaxing or resizing it with learned potentials"}, "ground_state": {"method": "r²SCAN", "program": "our DFT code", "energy_above_hull_meV_per_atom": 28, "magnetic_order": "antiferromagnetic"}, "notes_on_the_results": {"notes": ["The remaining notes are on the crystal's structure and ground state.", "Calculated moments can open a gap as narrow as this crystal's in one that is really a metal, as r²SCAN's do in TaSe₂, though a real gap may also be wider."]}, "run_times": {"this_property": ["Our DFT code, r²SCAN single point with Bader charges (12 atoms, 256 k-points, spin-polarised): 16 s on 16 vCPUs (AMD EPYC)."]}}